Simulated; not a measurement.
{"series": "Reactions with Si2H6 in the gas: silylation, by its Si–SiH3, at a precursor's C2H5", "what_changes": "the precursor, which may be a fragment of one or the product of its earlier exchanges, and may never have been made", "about": "These values are gathered from the members' own records, and the series may have further members that aren't given here. A pair of members is compared in the methods that have both. The methods disagree on it if two put it in opposite orders, each by more than any stated margin, and it's otherwise too close to tell if one is within that margin. Signs are counted likewise. A percentage is null where the mean size is within the margin. Agreement between methods doesn't show that they're right.", "quantities": [{"quantity": "the reaction's enthalpy at 298 K, in kJ/mol", "methods_and_checks": ["Single points in def2-TZVPD in PySCF, on ωB97X-D3(BJ) structures (or in a few cases ωB97X-V's) that the learned potential OrbMol-v2 proposed, with harmonic thermal terms. Each is one reaction of free molecules in the gas, which was listed by rule, and the pair may react faster in another way. Against measurements on small molecules, ωB97M-V missed three of our five marks. Its reaction enthalpies are off by 7 kJ/mol on average (8%) in 27 cases with no transition metal, which passed, and by 20 (24%) in 14 with one, which missed. Its 16 rates of abstraction are off threefold on average, which passed. Its 12 other rates are off twentyfold, and their changes between like cases by 106%, which missed. The worst are its only two of transition metals: Ti(NMe2)4 with NH3 is ten million times too slow, for no known reason, and Fe(CO)4 with H2, which changes spin, 20,000 times too fast. Its 20 activation energies are off by 7 kJ/mol (42%), which missed. In that order CCSD(T), which lacks that Ti case, is off by 6%, 16%, elevenfold, eightfold and 21%. Four more cases have no calculated rate. Nearly all the rates are of silanes and germanes, and none is of Mo, W, Ru, Rh or Ir, nor of an exchange between centres, a silylation, an addition to an oxo or a transfer of O."], "members": [{"member": "Al(C2H5)3 + Si2H6 → Al(C2H5)2(SiH3) + SiH3CH2CH3", "ωB97M-V": -6.7, "PW6B95-D3(BJ)": -8.4, "PBE0-D3(BJ)": -9.5, "r²SCAN-D4": -6.8}, {"member": "Ga(C2H5)3 + Si2H6 → Ga(C2H5)2(SiH3) + SiH3CH2CH3", "ωB97M-V": -30.0, "PW6B95-D3(BJ)": -28.6, "PBE0-D3(BJ)": -27.5, "r²SCAN-D4": -27.3}, {"member": "Ru(C2H5)Cp(CO)2 + Si2H6 → Ru(SiH3)Cp(CO)2 + SiH3CH2CH3 (Cp is cyclopentadienyl, C5H5)", "note": "Its own record has doubts.", "ωB97M-V": -124.4, "PW6B95-D3(BJ)": -117.3, "PBE0-D3(BJ)": -116.8, "r²SCAN-D4": -111.5}, {"member": "Zn(C2H5)2 + Si2H6 → Zn(C2H5)(SiH3) + SiH3CH2CH3", "ωB97M-V": -47.7, "PW6B95-D3(BJ)": -43.7, "PBE0-D3(BJ)": -41.9, "r²SCAN-D4": -40.5}], "agreement": {"margin": 4.0, "all methods": {"on_each_member's_sign": {"agree": 4, "disagree": 0}, "on_each_pair's_order": {"agree": 6, "disagree": 0}}, "PW6B95-D3(BJ) against ωB97M-V": {"on_each_member's_sign": {"agree": 4, "disagree": 0}, "on_each_pair's_order": {"agree": 6, "disagree": 0}, "mean_difference": 2.7, "mean_absolute_difference_as_percent_of_the_mean_size": 6.8, "mean_absolute_difference_in_changes_between_members_as_percent_of_their_mean_size": 7.8}, "PBE0-D3(BJ) against ωB97M-V": {"on_each_member's_sign": {"agree": 4, "disagree": 0}, "on_each_pair's_order": {"agree": 6, "disagree": 0}, "mean_difference": 3.28, "mean_absolute_difference_as_percent_of_the_mean_size": 9.0, "mean_absolute_difference_in_changes_between_members_as_percent_of_their_mean_size": 9.3}, "r²SCAN-D4 against ωB97M-V": {"on_each_member's_sign": {"agree": 4, "disagree": 0}, "on_each_pair's_order": {"agree": 6, "disagree": 0}, "mean_difference": 5.68, "mean_absolute_difference_as_percent_of_the_mean_size": 11.0, "mean_absolute_difference_in_changes_between_members_as_percent_of_their_mean_size": 11.7}}}, {"quantity": "the enthalpy of the fastest path's highest saddle over the free reactants at 298 K, in kJ/mol", "methods_and_checks": ["Single points in def2-TZVPD in PySCF, on ωB97X-D3(BJ) structures (or in a few cases ωB97X-V's) that the learned potential OrbMol-v2 proposed, with harmonic thermal terms. Each is one reaction of free molecules in the gas, which was listed by rule, and the pair may react faster in another way. Against measurements on small molecules, ωB97M-V missed three of our five marks. Its reaction enthalpies are off by 7 kJ/mol on average (8%) in 27 cases with no transition metal, which passed, and by 20 (24%) in 14 with one, which missed. Its 16 rates of abstraction are off threefold on average, which passed. Its 12 other rates are off twentyfold, and their changes between like cases by 106%, which missed. The worst are its only two of transition metals: Ti(NMe2)4 with NH3 is ten million times too slow, for no known reason, and Fe(CO)4 with H2, which changes spin, 20,000 times too fast. Its 20 activation energies are off by 7 kJ/mol (42%), which missed. In that order CCSD(T), which lacks that Ti case, is off by 6%, 16%, elevenfold, eightfold and 21%. Four more cases have no calculated rate. Nearly all the rates are of silanes and germanes, and none is of Mo, W, Ru, Rh or Ir, nor of an exchange between centres, a silylation, an addition to an oxo or a transfer of O."], "members": [{"member": "Al(C2H5)3 + Si2H6 → Al(C2H5)2(SiH3) + SiH3CH2CH3", "ωB97M-V": 117.5, "PW6B95-D3(BJ)": 98.6, "PBE0-D3(BJ)": 95.5, "r²SCAN-D4": 99.2}, {"member": "Ga(C2H5)3 + Si2H6 → Ga(C2H5)2(SiH3) + SiH3CH2CH3", "ωB97M-V": 125.0, "PW6B95-D3(BJ)": 111.8, "PBE0-D3(BJ)": 109.6, "r²SCAN-D4": 105.8}, {"member": "Ru(C2H5)Cp(CO)2 + Si2H6 → Ru(SiH3)Cp(CO)2 + SiH3CH2CH3 (Cp is cyclopentadienyl, C5H5)", "note": "Its own record has doubts.", "ωB97M-V": 166.7, "PW6B95-D3(BJ)": 170.1, "PBE0-D3(BJ)": 164.4, "r²SCAN-D4": 172.6}, {"member": "Zn(C2H5)2 + Si2H6 → Zn(C2H5)(SiH3) + SiH3CH2CH3", "ωB97M-V": 133.9, "PW6B95-D3(BJ)": 124.9, "PBE0-D3(BJ)": 120.4, "r²SCAN-D4": 112.9}], "agreement": {"margin": 4.0, "all methods": {"on_each_member's_sign": {"agree": 4, "disagree": 0}, "on_each_pair's_order": {"agree": 6, "disagree": 0}}, "PW6B95-D3(BJ) against ωB97M-V": {"on_each_member's_sign": {"agree": 4, "disagree": 0}, "on_each_pair's_order": {"agree": 6, "disagree": 0}, "mean_difference": -9.43, "mean_absolute_difference_as_percent_of_the_mean_size": 8.2, "mean_absolute_difference_in_changes_between_members_as_percent_of_their_mean_size": 45.4}, "PBE0-D3(BJ) against ωB97M-V": {"on_each_member's_sign": {"agree": 4, "disagree": 0}, "on_each_pair's_order": {"agree": 6, "disagree": 0}, "mean_difference": -13.3, "mean_absolute_difference_as_percent_of_the_mean_size": 9.8, "mean_absolute_difference_in_changes_between_members_as_percent_of_their_mean_size": 39.0}, "r²SCAN-D4 against ωB97M-V": {"on_each_member's_sign": {"agree": 4, "disagree": 0}, "on_each_pair's_order": {"agree": 6, "disagree": 0}, "mean_difference": -13.1, "mean_absolute_difference_as_percent_of_the_mean_size": 11.9, "mean_absolute_difference_in_changes_between_members_as_percent_of_their_mean_size": 52.1}}}]}